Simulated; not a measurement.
{"formula": "IrO2F", "space_group": "Cc", "property": "Bader charges", "method": {"name": "r²SCAN, with Bader's analysis of the density", "program": "our DFT code", "known_error": "In our tests on over 100 crystals, our DFT code's and VASP's mean charges of an element differed by 0.01 e in the median, and by about 0.3 e at most, in perchlorates, where our DFT code's match a calculation with all the electrons."}, "notes": ["Sites are numbered by element in the order of the structure's list, and are given only where an element's atoms differ by 0.05 e or more.", "A Bader charge is not an oxidation state: in a salt it's usually smaller, and in an alloy it also counts how the atoms share the space.", "Our own script averages the atoms' charges, and gives any maximum of the density on a bond between two like atoms of a non-metal or metalloid to those atoms.", "Electrons between the atoms, as in an electride, count as an atom's unless the density has a maximum there.", "The values leave out spin–orbit coupling."], "caution": "The crystal's structure or ground state is in some doubt; see the notes after the results.", "values": {"mean_charges_e": {"Ir": 2.17, "O": -0.77, "F": -0.63}, "charges_of_unlike_sites_e": {"O1": -0.74, "O2": -0.81}, "mean_basin_volumes_Å3": {"Ir": 11.3, "O": 11.7, "F": 11.3}}, "structure": {"cell": {"a": 8.329, "b": 4.998, "c": 5.238, "beta": 122.53}, "sites": [["Ir", "4a", 0, 0.2225, 0], ["O", "4a", 0.0599, 0.0965, 0.7184], ["O", "4a", 0.2394, 0.3669, 0.2475], ["F", "4a", 0.4192, 0.0779, 0.7555]], "relaxed_in": "r²SCAN", "starting_structure": "a guess, made by putting other elements into another crystal's structure, and relaxing or resizing it with learned potentials"}, "ground_state": {"method": "r²SCAN", "program": "our DFT code", "energy_above_hull_meV_per_atom": 54, "magnetic_order": "none"}, "notes_on_the_results": {"notes": ["The remaining notes are on the crystal's structure and ground state.", "The ground state's bands, in r²SCAN, touch or overlap only slightly, and that functional can close a real gap.", "Spin–orbit coupling takes the ground state's density of states at the Fermi level from 0.14 to 0.28 per eV per atom."]}, "run_times": {"this_property": ["Our DFT code, r²SCAN single point with Bader charges (8 atoms, 10×10×10 k-mesh): 14 s on 16 vCPUs (AMD EPYC)."]}}